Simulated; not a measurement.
{"reaction": "Rh(EtCp)(cod) + OH → Rh(cyclo[C(CH2CH2)CHCHCHCH])(cod) + H2O", "what": "Abstraction in the gas: OH takes H from C.", "abbreviations": {"EtCp": "ethylcyclopentadienyl, C7H9", "cod": "1,5-cyclooctadiene, C8H12"}, "about": "One reaction of two uncharged molecules in the gas. The first is a precursor for atomic layer or chemical vapour deposition, a fragment of one or the product of its earlier exchanges, and the other a co-reactant, etchant, by-product or radical that it may meet. Such reactions run where doses overlap, and are only analogues of those on a surface. The reaction was listed by rule, so the same pair may react faster in another way, and its molecules may never have been made. Each is taken as a monomer, though some, such as BH3 and many of Al's, dimerise. Formulas show which atoms are joined, and no multiple bonds.", "method": {"program": "PySCF 2.15.1, in Gaussian basis sets with density fitting. Elements beyond Kr have scalar-relativistic core potentials, and lighter ones no relativity.", "search": "The learned potential OrbMol-v2 searched each molecule's shapes, conformers and spins. It sought the path from random guesses with the bonds half made, and by drawing the free molecules together, and followed each saddle down on both sides. Isomers of one complex are taken to interconvert freely.", "structures": "The lowest few forms of each molecule and the lowest path's saddles were relaxed in ωB97X-D3(BJ), in def2-TZVP with def2-SVP on C and H. So were that path's intermediates, and the reactants' complex and the deepest one where the potential binds them by over 34 kJ/mol, in one whole spin. That functional also gave the harmonic vibrations (by finite differences), the dipoles, the Mayer bond orders and the Hirshfeld charges, whose free atoms are spherical, spin-restricted Hartree–Fock ones.", "energies": "Single points on those structures in def2-TZVPD, with no counterpoise correction. ωB97M-V is the main method, and each molecule has the spin that is lowest in it. Open shells are unrestricted, and so is a singlet saddle, pair's complex or molecule with a partly filled d shell, where ωB97X-D3(BJ) finds that lower. Those states were tested for stability only in that functional, from which the others start. The d⁰ molecules of Cr, Ru and Os were tested too, unless a doubt says otherwise, but are taken as open shells only where all four functionals prefer that by 8 kJ/mol or more, since exact exchange favours it. Other singlet molecules are restricted and untested. r²SCAN has no exact exchange, and usually puts barriers too low. Spin–orbit coupling is left out, but for the levels of free O, OH and halogen atoms, which are from separate first-order PBE0 runs in our DFT code.", "thermal_terms": "Ideal gases at 1 bar, of rigid rotors with unscaled harmonic vibrations, each in one conformer. The entropy of modes under about 100 cm⁻¹ is damped by Grimme's formula. All the methods share these terms.", "rates": "Transition-state theory from the free reactants over each saddle, with Eckart's tunnelling. That is in series with their meeting, as hard spheres 5 Å across, and with the products' parting, by detailed balance with such a meeting (or for a single product, with its falling apart at kT/h). They're forward rates, in the limit of high pressure, with any complex in a steady state. An error of 10 kJ/mol changes one eightfold at 300 °C. The shared entropies' error can be tenfold too, and isn't in the spread."}, "known_errors": ["Against measurements on small molecules, ωB97M-V missed three of our five marks. Its reaction enthalpies are off by 7 kJ/mol on average (8%) in 27 cases with no transition metal, which passed, and by 20 (24%) in 14 with one, which missed. Its 16 rates of abstraction are off threefold on average, which passed. Its 12 other rates are off twentyfold, and their changes between like cases by 106%, which missed. The worst are its only two of transition metals: Ti(NMe2)4 with NH3 is ten million times too slow, for no known reason, and Fe(CO)4 with H2, which changes spin, 20,000 times too fast. Its 20 activation energies are off by 7 kJ/mol (42%), which missed. In that order CCSD(T), which lacks that Ti case, is off by 6%, 16%, elevenfold, eightfold and 21%. Four more cases have no calculated rate. Nearly all the rates are of silanes and germanes, and none is of Mo, W, Ru, Rh or Ir, nor of an exchange between centres, a silylation, an addition to an oxo or a transfer of O.", "In 47 random cases with a rate, most of them small, a separate search from other random starts gave one over ten times higher in 1 (2%), by 300,000 times, and over ten times lower in 2.", "DFT refines only the potential's lowest saddle for a stage, unless that fails. "], "molecules": {"Rh(EtCp)(cod)": {"spin": "singlet", "reacting_bonds": ["C–H 1.10 Å, order 0.97"], "charges_e": ["Rh +0.35", "C -0.12"], "dipole_D": 0.41, "symmetry_number": 1}, "OH": {"spin": "doublet", "dipole_D": 1.75, "symmetry_number": 1}, "Rh(cyclo[C(CH2CH2)CHCHCHCH])(cod)": {"spin": "doublet", "charges_e": ["Rh +0.35"], "dipole_D": 0.31, "symmetry_number": 1}, "H2O": {"spin": "singlet", "reacting_bonds": ["O–H 0.96 Å, order 1.00"], "dipole_D": 2.05, "symmetry_number": 2}}, "reaction_enthalpy_at_298_K_kJ_mol": {"ωB97M-V": -66.2, "PW6B95-D3(BJ)": -65.4, "PBE0-D3(BJ)": -69.2, "r²SCAN-D4": -75.8, "range": "10.4 kJ/mol, 15% of their mean size", "signs": "agree"}, "of_which_zero_point_kJ_mol": -6.6, "reaction_entropy_at_298_K_J_mol_K": 17.4, "ωB97M-V_reaction_free_energy_at_1_bar_kJ_mol": {"100 °C": -72.7, "200 °C": -74.7, "300 °C": -76.8, "400 °C": -79.0}, "paths": [{"whole_spin": "doublet", "tries": 224, "path": "The lowest found. A lower one may exist.", "stages": [{"saddle_between": "the reactants' complex and the products' complex, by descents on the potential, whose saddle is like this one", "imaginary_mode_cm-1": "714i", "enthalpy_over_the_free_reactants_at_298_K_kJ_mol": {"ωB97M-V": 3.9, "PW6B95-D3(BJ)": -6.2, "PBE0-D3(BJ)": -12.1, "r²SCAN-D4": -25.9, "range": "29.8 kJ/mol, 248% of their mean size", "signs": "differ"}, "of_which_zero_point_kJ_mol": -7.6, "entropy_at_298_K_J_mol_K": -116.8, "parting": ["C–H 1.20 Å, order 0.71"], "forming": ["O–H 1.36 Å, order 0.36"], "charge_on_the_first_reactants_atoms_e": 0.1, "spin_on_them": 0.36, "structure_Å": "Rh 0.00 0.00 0.00; C -0.20 1.19 4.51; H -0.77 2.07 5.09; H -0.62 0.26 4.92; H 0.86 1.28 4.76; C -0.48 1.37 3.02; H -0.11 2.35 2.69; H -1.56 1.36 2.84; C 0.18 0.28 2.21; C -0.35 -1.04 2.00; H -1.33 -1.38 2.33; C 0.59 -1.79 1.28; H 0.48 -2.82 0.94; C 1.72 -0.94 1.01; H 2.63 -1.23 0.48; C 1.50 0.32 1.66; H 2.18 1.16 1.70; C -1.94 0.53 -0.64; H -2.65 0.26 0.14; C -1.16 1.70 -0.41; H -1.35 2.24 0.52; C -0.54 2.55 -1.50; H 0.16 3.24 -1.02; H -1.31 3.18 -1.99; C 0.23 1.70 -2.53; H 1.06 2.30 -2.95; H -0.41 1.44 -3.39; C 0.79 0.43 -1.90; H 1.88 0.38 -1.84; C 0.10 -0.81 -1.93; H 0.72 -1.71 -1.90; C -1.28 -1.02 -2.53; H -1.62 -2.02 -2.21; H -1.23 -1.05 -3.63; C -2.29 0.02 -2.04; H -2.34 0.88 -2.73; H -3.30 -0.41 -2.03; O -1.30 3.17 5.69; H -0.46 3.52 6.04"}], "lowest_complexes_found": [{"what": "the reactants' complex", "enthalpy_over_the_free_reactants_at_298_K_kJ_mol": {"ωB97M-V": -71.2, "PW6B95-D3(BJ)": -73.4, "PBE0-D3(BJ)": -61.5, "r²SCAN-D4": -83.3, "range": "21.8 kJ/mol, 30% of their mean size", "signs": "agree"}, "entropy_at_298_K_J_mol_K": -139.5, "parting": ["C–H 1.10 Å, order 0.96"], "forming": ["O–H 2.41 Å, order 0.00"], "other_bonds_between_the_two": ["Rh–O 2.26 Å, order 0.64"], "charge_on_the_first_reactants_atoms_e": 0.35, "spin_on_them": 0.74}]}], "rates": {"°C": [100, 200, 300, 400], "log10_rate_constant_cm3_per_molecule_and_s": {"ωB97M-V": [-13.1, -12.9, -12.8, -12.7], "PW6B95-D3(BJ)": [-11.8, -11.9, -12.0, -12.0], "PBE0-D3(BJ)": [-11.0, -11.3, -11.4, -11.5], "r²SCAN-D4": [-9.5, -9.8, -10.2, -10.5], "range": [3.6, 3.1, 2.6, 2.2]}, "ωB97M-V_log10_chance_per_collision": [-3.8, -3.7, -3.7, -3.6], "ωB97M-V_limited_at_300_°C_by": "a saddle", "ωB97M-V_tunnelling_factor_at_the_highest_saddle": [1.3, 1.2, 1.1, 1.1]}, "run_times": ["search over shapes, conformers and spins, with the learned potential OrbMol-v2, 2 runs (36 to 37 atoms): 261 to 287 s each on 16 vCPUs (AMD EPYC).", "ωB97X-D3(BJ) relaxations and vibrations, and single points in four functionals, in PySCF, 2 runs (36 to 37 atoms): 8,662 to 12,007 s each on 16 vCPUs (Intel Xeon).", "search over shapes, conformers and spins, with the learned potential OrbMol-v2, 2 runs (2 to 3 atoms): 9 to 13 s each on 4 vCPUs (Intel Xeon).", "ωB97X-D3(BJ) relaxations and vibrations, and single points in four functionals, in PySCF, 2 runs (2 to 3 atoms): 7 to 18 s each on 4 vCPUs (AMD EPYC).", "search for a reaction's path, with the learned potential OrbMol-v2, 2 runs (39 atoms): 1,487 to 2,460 s each on 16 vCPUs (AMD EPYC, Intel Xeon).", "ωB97X-D3(BJ) saddle search and vibrations, and single points in four functionals, in PySCF (39 atoms): 12,580 s on 16 vCPUs (AMD EPYC).", "ωB97X-D3(BJ) relaxation of a complex, its vibrations, and single points in four functionals, in PySCF (39 atoms): 17,451 s on 16 vCPUs (Intel Xeon)."]}